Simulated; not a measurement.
{"property": "local vibrational modes of a defect", "host": "Hf₀.₅Zr₀.₅O₂ in hafnia's polar orthorhombic form, with Hf and Zr in alternate (001) planes", "formula": "HfZrO4", "defect": "N on a site of O paired with Si on a site of Hf", "symbol": "N_O–Si_Hf", "charge": "-1", "space_group_of_the_host": "Pc", "series": ["Local modes of N on a site of O paired with another defect, in Hf₀.₅Zr₀.₅O₂ in hafnia's polar orthorhombic form, with Hf and Zr in alternate (001) planes", "Local modes of N_O–Si_Hf in Hf₀.₅Zr₀.₅O₂ in hafnia's polar orthorhombic form, with Hf and Zr in alternate (001) planes, by charge", "Local modes of N_O–Si_Hf(-1) across hosts"], "method": "Every value is calculated by DFT, and not measured, in the plane-wave PAW program VASP 6.6.1, and is in the meta-GGA r²SCAN unless it's under another method's name. The cell has 96 sites, on the lattice of r²SCAN in our DFT code, with one mean-value k-point, a cutoff of 500 eV and the PAW files Hf_sv_GW, N_GW_new, O_GW_new, Si and Zr_sv_GW. Its charge has a uniform background, and its forces no correction for that. Each run began with a rough one in PBEsol, from neutral atoms, whose mismatch in charge can set off a BRMIX warning there. The form and spin that it starts from were the lowest at this charge in HSE06, in a search of many sites, shapes and spins in our DFT code, on an earlier build, in which this charge is stable for some Fermi levels. That leaves out states whose carrier spreads into the host's bands. Such a search misses a lower form in about 4% of cases. r²SCAN relaxed that start, and moved each light atom (Si#2 and N#1) by ±0.02 Å along three axes. The other force constants began as the perfect supercell's in r²SCAN, with guessed springs for new bonds. Those that a local mode needs were then calculated, by further moves along it, until at least 95% of it lay along calculated moves. That analysis is by our own code. To compare methods, the screened hybrid HSE06 and the GGAs PBEsol and RPBE were each set to relax the defect in that cell, and to move it there along the highest of those modes, up to three (only the highest of a degenerate set), allowing for a small change in their shape. All keep that one lattice. Each method's own would change its values. There is no dispersion term, spin–orbit coupling, temperature or zero-point expansion of the lattice.", "lab_check": "For modes of heavier atoms, r²SCAN passed a check against 45 measured lines in semiconductors, with none in an oxide. It found no mode for one. Its harmonic values of the rest were 2.0% off on average and 9% at worst, and its changes between defects in one host were 8% off, with the right sign in 269 of the 270 that were over 3%. HSE06 was about 2% off, and PBEsol and RPBE 3 to 4% too low. Over both H and heavier atoms, 45 isotope shifts were 4.6% off. Most of the measured lines were read in abstracts, reviews and tables, and no mode in a gap of the host's bands was among them.", "known_error": "In 95 defects in oxides, nitrides and other crystals with wide gaps, a cell of about twice this size changed local modes by 0.5% on average and 2.6% at most, but for one that relaxed otherwise. A 2×2×2 k-mesh changed those of about 120 defects by 0.2% on average and 3% at most. Harder PAW files at 950 eV changed 115 defects' modes by 0.5% on average and 7% at most. Moving every atom changed three defects' by at most 0.2%. A mode near a band's edge can count as local in one cell and not in another, and one can be missed if it's weakly localised, above all in a gap, or if it lies mostly on a displaced neighbour. Under 1,000 cm⁻¹ HSE06's values, which come from its forces, are now and then rough. ", "definitions": "A local mode here lies outside the perfect crystal's phonon bands (over 1% above their top, or in a gap and 2.5% clear of them), and has at least 30% of its kinetic energy on the light atoms and their neighbours. The defect's other atoms may have modes of their own, which are given apart, and only where they were calculated and lie over 2% above the bands. The point group is that of the atoms within about 3 Å of the defect, to 0.05 Å. Modes that it makes degenerate are given as one, at their mean, since the cell's shape and its k-points can split them, and can lower the point group too. Wavenumbers are harmonic unless they're called anharmonic, and are for each element's commonest isotope. Whether a mode shows in infrared absorption or Raman scattering isn't calculated. A light atom's force constants and own wavenumbers are with every other atom held, along its three principal axes, and aren't lines of a spectrum. Its quartiles are those of the wavenumbers among which its kinetic energy along that axis is shared once all atoms move. Inside the host's bands these are rough, since they rest mostly on the perfect crystal's force constants, and are no sharp lines. A small v is a vacancy.", "structure_in_r²SCAN": {"shape": "One N lies on a 4-fold site of O, with 1 Si at 1.67 Å, 2 Zr at 2.21 to 2.27 Å, 1 Hf at 2.22 Å and 7 O at 2.57 to 2.81 Å. One Si lies between the sites, with 3 O at 1.64 to 1.74 Å, 1 N at 1.67 Å and 1 Zr at 2.92 Å. A 7-fold site of Hf is empty, 2.06 Å from the N and 1.33 Å from the Si. Those two atoms are 1.67 Å apart.", "point_group": "C1", "atoms_Å": {"N#1": "0.000 0.000 0.000", "Si#2": "0.598 -1.515 -0.387", "O#3": "0.515 -2.415 -1.752", "O#4": "1.883 -1.936 0.551", "O#5": "-0.566 -2.460 0.492", "Zr#6": "1.103 1.422 1.284", "Hf#7": "-1.189 1.428 -1.213", "Zr#8": "-1.633 -0.755 1.379", "O#9": "-0.690 2.428 0.620", "O#10": "-0.284 0.279 -2.617", "O#11": "-0.181 0.114 2.659", "O#12": "-2.667 0.556 0.081", "Zr#13": "1.138 -3.725 1.441"}, "largest_force_left_eV/Å": 0.009}, "electrons_in_r²SCAN": {"net_spin_μB": 0, "least_gap_within_one_spin_at_the_k_point_eV": 4.42, "energies_of_other_net_spins_above_it_unrelaxed_eV": {"2 μB": 4.48}}, "top_of_the_host's_phonon_bands_in_r²SCAN": "784 cm⁻¹, from the force constants of a perfect cell of 144 sites. Those lack the long-range field of the longest longitudinal optical waves, which may lie higher, or in a gap. Without that field a gap among the optical bands can also close, and a mode in it then isn't listed.", "local_modes": [{"r²SCAN_wavenumber_cm⁻¹": 1004, "degeneracy": 1, "lies": "28% above the host's phonon bands", "motion": "It mainly stretches Si#2–N#1.", "shares_of_its_kinetic_energy": {"N#1": 0.59, "Si#2": 0.32, "O#3": 0.05}, "moves_for_a_longest_of_1": {"N#1": "-0.33 0.93 0.17", "Si#2": "0.15 -0.46 -0.19", "O#3": "-0.01 0.15 0.24", "O#9": "0.05 -0.12 -0.04", "O#10": "-0.01 0.04 0.04", "O#12": "0.06 0.01 -0.01"}, "changes_of_bonds_with_those_moves": {"Si#2–O#3": -0.69, "Si#2–O#4": -0.15, "N#1–Si#2": 1.51, "Si#2–Zr#13": -0.27, "N#1–Zr#6": -0.53, "N#1–Hf#7": -0.68, "N#1–O#5": 0.82, "N#1–O#9": -1.13, "N#1–O#11": -0.27, "N#1–O#12": -0.58, "N#1–O#4": 0.82}, "isotopes_in_r²SCAN": [{"change": "³⁰Si in place of ²⁸Si at Si#2", "wavenumber_cm⁻¹": 993, "shift_cm⁻¹": -10.5}, {"change": "¹⁵N in place of ¹⁴N at N#1", "wavenumber_cm⁻¹": 985, "shift_cm⁻¹": -18.9}, {"change": "¹⁸O in place of ¹⁶O at O#3", "wavenumber_cm⁻¹": 1001, "shift_cm⁻¹": -2.4}], "by_method_cm⁻¹": {"r²SCAN": 1004, "HSE06": 1007, "PBEsol": 976, "RPBE": 992}, "methods'_range_as_%_of_their_mean": 3.1}, {"r²SCAN_wavenumber_cm⁻¹": 898, "degeneracy": 1, "lies": "15% above the host's phonon bands", "shares_of_its_kinetic_energy": {"Si#2": 0.38, "O#4": 0.3, "O#3": 0.23, "N#1": 0.04}, "moves_for_a_longest_of_1": {"N#1": "0.16 -0.33 0.01", "Si#2": "-0.50 0.00 -0.69", "O#3": "0.01 0.42 0.76", "O#4": "0.84 -0.17 0.51", "O#9": "-0.02 0.07 0.04"}, "changes_of_bonds_with_those_moves": {"Si#2–O#3": -1.46, "Si#2–O#4": 1.77, "N#1–Si#2": -0.37, "Si#2–Zr#13": 0.54, "N#1–Zr#6": 0.13, "N#1–Hf#7": 0.3, "N#1–O#5": -0.32, "N#1–O#9": 0.42, "N#1–O#12": 0.25, "N#1–O#4": 0.46}, "isotopes_in_r²SCAN": [{"change": "³⁰Si in place of ²⁸Si at Si#2", "wavenumber_cm⁻¹": 887, "shift_cm⁻¹": -11.2}, {"change": "¹⁵N in place of ¹⁴N at N#1", "wavenumber_cm⁻¹": 897, "shift_cm⁻¹": -1.2}], "by_method_cm⁻¹": {"r²SCAN": 898, "HSE06": 906, "PBEsol": 869, "RPBE": 881}, "methods'_range_as_%_of_their_mean": 4.2}, {"r²SCAN_wavenumber_cm⁻¹": 855, "degeneracy": 1, "lies": "9% above the host's phonon bands", "shares_of_its_kinetic_energy": {"O#4": 0.35, "O#3": 0.35, "N#1": 0.14, "Si#2": 0.08, "O#5": 0.05}, "moves_for_a_longest_of_1": {"N#1": "-0.20 0.63 0.07", "Si#2": "-0.25 0.22 0.11", "O#3": "0.01 -0.50 -0.85", "O#4": "0.84 -0.21 0.50", "O#5": "-0.26 -0.21 0.16", "O#11": "0.02 0.03 0.05"}, "changes_of_bonds_with_those_moves": {"Si#2–O#3": 1.19, "Si#2–O#4": 1.19, "N#1–Si#2": 0.34, "Si#2–O#5": 0.26, "Si#2–Zr#13": 0.13, "N#1–Zr#6": -0.38, "N#1–Hf#7": -0.49, "N#1–O#5": 0.83, "N#1–O#9": -0.7, "N#1–O#12": -0.31, "N#1–O#4": 1.39}, "isotopes_in_r²SCAN": [{"change": "³⁰Si in place of ²⁸Si at Si#2", "wavenumber_cm⁻¹": 853, "shift_cm⁻¹": -2.3}, {"change": "¹⁵N in place of ¹⁴N at N#1", "wavenumber_cm⁻¹": 851, "shift_cm⁻¹": -4.6}], "by_method_cm⁻¹": {"r²SCAN": 855, "HSE06": 862, "PBEsol": 824, "RPBE": 836}, "methods'_range_as_%_of_their_mean": 4.5}], "light_atoms_in_r²SCAN": [{"atom": "Si#2", "neighbours_Å": {"O#3": 1.637, "O#4": 1.645, "N#1": 1.674, "O#5": 1.738, "Zr#13": 2.918}, "principal_axes": [{"axis": "-0.20 0.84 0.50", "force_constant_eV/Å²": 50.9, "own_wavenumber_cm⁻¹": 703, "quartiles_cm⁻¹": [400, 580, 1000]}, {"axis": "-0.68 0.25 -0.69", "force_constant_eV/Å²": 41.1, "own_wavenumber_cm⁻¹": 632, "quartiles_cm⁻¹": [330, 510, 900]}, {"axis": "0.71 0.47 -0.52", "force_constant_eV/Å²": 23.9, "own_wavenumber_cm⁻¹": 482, "quartiles_cm⁻¹": [270, 390, 640]}]}, {"atom": "N#1", "neighbours_Å": {"Si#2": 1.674, "Zr#6": 2.211, "Hf#7": 2.219, "Zr#8": 2.267, "O#5": 2.572, "O#9": 2.599, "O#10": 2.647, "O#11": 2.668, "O#12": 2.726, "O#4": 2.756}, "principal_axes": [{"axis": "-0.34 0.93 0.16", "force_constant_eV/Å²": 39.5, "own_wavenumber_cm⁻¹": 876, "quartiles_cm⁻¹": [860, 1000, 1000]}, {"axis": "0.52 0.04 0.86", "force_constant_eV/Å²": 15.5, "own_wavenumber_cm⁻¹": 549, "quartiles_cm⁻¹": [450, 580, 610]}, {"axis": "0.79 0.37 -0.49", "force_constant_eV/Å²": 12.7, "own_wavenumber_cm⁻¹": 496, "quartiles_cm⁻¹": [380, 490, 570]}]}], "bonds_by_method_Å": {"mean from Si#2 to O#3 and O#4": {"r²SCAN": 1.641, "HSE06": 1.639, "PBEsol": 1.654, "RPBE": 1.651}, "N#1–Si#2": {"r²SCAN": 1.674, "HSE06": 1.675, "PBEsol": 1.686, "RPBE": 1.682}}, "host_crystal": {"primitive_cell_Å": ["0.0000 5.0511 0.0000", "-0.0077 0.0000 5.0781", "5.2654 0.0000 -0.0080"], "supercell_matrices": {"96 sites": [[0, 0, 2], [1, 2, 0], [-2, 0, 1]]}}, "run_times": ["r²SCAN relaxation, force constants and local modes, in VASP, in the small cell (96 atoms): 6,193 s on 16 vCPUs (Intel Xeon).", "HSE06 relaxation and displacements, in VASP, in the small cell (96 atoms): 11,406 s on 32 vCPUs (AMD EPYC).", "PBEsol relaxation and displacements, in VASP, in the small cell (96 atoms): 1,434 s on 16 vCPUs (Intel Xeon).", "RPBE relaxation and displacements, in VASP, in the small cell (96 atoms): 1,680 s on 16 vCPUs (Intel Xeon).", "r²SCAN single point at another spin, in VASP, in the small cell (96 atoms): 431 s on 16 vCPUs (AMD EPYC)."]}